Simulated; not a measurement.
{"formula": "Pt4GaGe", "space_group": "P4/mmm", "property": "plasma frequency and Fermi velocity", "method": {"name": "r²SCAN", "program": "The DFT code and BoltzTraP2 26.3.1", "known_error": "In our tests on 28 metals, its plasma frequencies missed the measured ones by 13% in the median and were mostly too high, most of all in the magnets Fe and FeSn, at 1.7 and 2.6 times the measured."}, "notes": ["BoltzTraP2 interpolated the bands from 1248 irreducible k-points. The sums over the Fermi surface are at 300 K, without spin–orbit coupling. The plasma frequency is Drude's, unscreened. All electrons are taken to have one mean free path λ, which isn't calculated. Correlations that make electrons heavier are left out."], "values": {"plasma_frequency_eV": 6.0, "rms_fermi_velocity_1e5_m_per_s": 12.6, "resistivity_times_mean_free_path_1e-16_ohm_m2": 17.8, "lowest_plasma_frequency_eV": 5.99, "highest_plasma_frequency_eV": 6.0, "resistivity_times_mean_free_path_along_best_axis_1e-16_ohm_m2": 17.8, "resistivity_times_mean_free_path_along_worst_axis_1e-16_ohm_m2": 18.0}, "structure": {"cell": {"a": 4.112, "c": 5.812}, "sites": [["Pt", "4i", 0, 0.5, 0.2512], ["Ga", "1a", 0, 0, 0], ["Ge", "1d", 0.5, 0.5, 0.5]], "relaxed_in": "r²SCAN", "starting_structure": "a guess, made by putting other elements into another crystal's structure, and relaxing or resizing it with learned potentials"}, "ground_state": {"method": "r²SCAN", "program": "dft", "energy_above_hull_meV_per_atom": 0, "magnetic_order": "none"}, "notes_on_the_results": {"notes": ["The plasma frequency is 6.00 eV in the ab plane and 5.99 along c, with a root mean square of 6.00. On their own k-mesh, these sums have 0.14 states per eV and atom at the Fermi level.", "The resistivity times λ is 17.8 × 10⁻¹⁶ Ω m² in the ab plane and 18.0 along c, with a harmonic mean of 17.8."]}, "run_times": {"this_property": ["r²SCAN single point with band energies, 5 runs (6 atoms, 490 k-points): from 12 s (bands at 84 k-points) to 24 s (bands at 320 k-points) on 4 vCPUs (AMD EPYC), summing to 92 s.", "r²SCAN single point with band energies, 2 runs (6 atoms, 490 k-points): 7 s (bands at 468 k-points) and 12 s (bands at 1,248 k-points) on 16 vCPUs (AMD EPYC).", "BoltzTraP2, band interpolation and Boltzmann transport, 4 runs (6 atoms, 7 bands): from 9 s (84 irreducible k-points) to 14 s (1,248 irreducible k-points) on 4 vCPUs (AMD EPYC), summing to 45 s.", "Together these used 14 vCPU-minutes."]}}